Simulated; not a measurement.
{"material": "P4₂/mnm MgTa₂O₆(100) on P-4m2 HgCdTe₂(001) [zincblende (100)]", "family": "junctions of semiconductors and insulators", "design": {"substrate": "HgCdTe2", "film": "MgTa2O6", "fit": 1}, "method": "One abrupt interface between two stoichiometric slabs in vacuum, at 0 K, with the film strained to the substrate. Indices are on the axes of each space group's standard setting. Each crystal was relaxed beforehand in r²SCAN+rVV10 in VASP. The learned potential PET-MAD ranked its faces and endings, and with D3 chose the arrangement, and but for magnetic metals and some other magnets set the film's thinning and inner displacements and each slab's far face, which DFT holds as they are. r²SCAN+rVV10 in our DFT code (PAW, 480 eV, dipole correction) relaxed up to 6 Å on each side of the interface, and the same atoms of each slab alone, for up to three pairs of endings. The values are those of the pair with the highest work of separation less the cost of its two cuts, which is the potential's less what the bare slabs gain in DFT. Band edges are those of the unstrained bulk crystals in HSE06, plus any spin–orbit shift from r²SCAN in VASP, lined up by the atoms' potentials in each slab's middle, and followed to the interface along any field there.", "check_against_measurements": {"summary": "The valence offsets were compared with published measurements on 103 pairs, whatever face was measured, and the conduction offsets on 40, many of them derived from measured gaps. They were 0.91 and 0.93 eV off (root mean square). Half of the valence offsets were within 0.38 eV, but 19 missed by over 1 eV, and the worst by 3.9 eV. Sorted afterwards, those with a face that is said to be made neutral by a partly filled plane, or with a warning of a field, did no better than predicting no change, and those with a gap of over 6 eV were about 1.2 eV off. The work and the dipole are unchecked. About a fifth of the library was added after this comparison: most of its magnets, ordered alloys and semimetals, every crystal of over 24 atoms, and those with Pr, Nd or a noble gas.", "properties": {"valence offset": {"bar": "missed, with a mean error in a change of 0.92 eV, against a bar of 0.35 and 1.76 for predicting no change", "least_change_taken_as_resolved": "0.95 eV"}, "conduction offset": {"bar": "missed, with a mean error in a change of 0.70 eV, against a bar of 0.35 and 1.42 for predicting no change", "least_change_taken_as_resolved": "0.95 eV"}}}, "warnings": ["Spin–orbit coupling may close or invert HgCdTe₂'s gap, which these edges don't allow for, so they may be out by a few tenths of an eV.", "Under this face, HgCdTe₂'s ordered cell has planes with unlike shares of Hg and Cd, where a random alloy's are alike. So its bare levels and the values belong to this ordering and ending, and needn't be the alloy's.", "HgCdTe₂ is a small ordered cell, which stands for a crystal whose mixed atoms are usually disordered. Its gap and band edges may differ from a random one's by a few tenths of an eV.", "Nothing tests how far the two crystals would react in time, or whether this interface could be grown. Other faces, endings or oxygen contents can give very different values."], "caution": "Some of these results are doubtful; see the notes after them.", "substrate": {"formula": "HgCdTe2", "space_group": "P-4m2", "lattice_lengths_A": [4.609, 4.609, 6.555], "face": "(001)", "cells_in_the_ending": 2, "outer_planes_before_relaxing": "Hg, Te₂ at 1.6 Å", "on_the_relaxed_bare_face": "each element's outermost atom lies at a depth of 0.0 Å for Hg, 0.1 Å for Te and 1.8 Å for Cd", "hse06_gap_eV": 0.43, "r2scan_rvv10_gap_without_spin_orbit_coupling_eV": 0.29, "spin_orbit_coupling_included": true, "bare_ionisation_energy_eV": 5.07, "bare_electron_affinity_eV": 4.63}, "film": {"formula": "MgTa2O6", "space_group": "P4_2/mnm", "lattice_lengths_A": [4.706, 4.706, 9.176], "face": "(100)", "cells_in_the_ending": 1, "outer_planes_before_relaxing": "O₃, MgTa₂ at 1.0 Å, O₃ at 1.9 Å, O₃ at 2.4 Å", "on_the_relaxed_bare_face": "each element's outermost atom lies at a depth of 0.0 Å for O, 1.0 Å for Mg and 1.1 Å for Ta", "note": "The lattice lengths are the unstrained crystal's, and the bare levels the strained film's.", "hse06_gap_eV": 4.44, "r2scan_rvv10_gap_without_spin_orbit_coupling_eV": 3.41, "spin_orbit_coupling_included": true, "bare_ionisation_energy_eV": 8.94, "bare_electron_affinity_eV": 4.5}, "fit": "2 cells of MgTa₂O₆(100) on 4 of HgCdTe₂(001), with [010] along [010], in 85.0 Å² and 208 atoms; the film is strained by +0.5% and −2.1% in the plane and +1.1% along its normal", "values": {"valence_offset_eV": -3.35, "conduction_offset_eV": 0.66, "work_of_separation_J_per_m2": 0.42, "shortest_distance_across_A": 2.93, "interface_dipole_eV": 0.53, "alignment": "straddling (type I), with the lower conduction edge in HgCdTe₂ and the higher valence edge in HgCdTe₂"}, "standard_errors": {}, "definitions": {"valence_offset_eV": "The film's valence edge less the substrate's.", "conduction_offset_eV": "The film's conduction edge less the substrate's.", "work_of_separation_J_per_m2": "The energy to part the interface into two relaxed slabs, with the film still strained.", "shortest_distance_across_A": "The shortest distance between an atom of the substrate and one of the film.", "interface_dipole_eV": "How far joining raises the film's levels against the substrate's, from where a common vacuum level puts them."}, "search": ["the learned potential PET-MAD, with D3's dispersion, relaxed 32 placings, and has a work of separation of 0.39 J/m² for this one", "HgCdTe₂(001) is made neutral by a partly filled outer plane, and ends, before relaxing and in 2 cells of its face, in Hg, Te₂ at 1.6 Å", "MgTa₂O₆ ends, before relaxing and in one cell of its face, in O₃, MgTa₂ at 1.0 Å, O₃ at 1.9 Å, O₃ at 2.4 Å", "HgCdTe₂'s indices are on its ordered cell's axes, and its (001) is the (100) face of its parent zincblende"], "other_endings": [], "bonding": "shortest distance across 2.93 Å (O–Hg, the film's atom first); contacts within 1.17 times their covalent radii and 0.7 Å of both atoms' shortest: Ta–Hg 2.4 per nm² at 3.53 Å", "structure": {"cell_A": [[0.0, 9.218, 0.0], [-9.218, 0.0, 0.0], [0.0, 0.0, 57.6]], "symbols": "Hg Te Te Cd Cd Te Te Hg Hg Te Te Cd Cd Te Te Hg Hg Te Te Cd Cd Te Te Hg Hg Te Te Cd Cd Te Te Hg Hg Te Te Cd Cd Te Te Hg Hg Te Te Cd Cd Te Te Hg Hg Te Te Cd Cd Te Te Hg Hg Te Te Cd Cd Te Te Hg O O O Mg Ta Ta O O O O O O Mg Ta Ta O O O O O O Mg Ta Ta O O O O O O Mg Ta Ta O O O O O O Mg Ta Ta O O O O O O Mg Ta Ta O O O O O O Mg Ta Ta O O O O O O Mg Ta Ta O O O O O O Mg Ta Ta O O O O O O Mg Ta Ta O O O O O O Mg Ta Ta O O O O O O Mg Ta Ta O O O O O O Mg Ta Ta O O O O O O Mg Ta Ta O O O O O O Mg Ta Ta O O O O O O Mg Ta Ta O O O", "substrate_atoms": 64, "positions_from_the_learned_potential_A": [[-9.22, 0.0, 6.86], [-9.22, 6.58, 6.97], [-0.0, 2.63, 6.98], [-6.91, 2.3, 8.67], [-6.92, 6.9, 8.67], [-6.9, 4.6, 10.3], [-2.32, 4.6, 10.3], [0.0, 0.0, 11.95], [0.0, 4.61, 11.95], [-0.0, 6.91, 13.59], [0.0, 2.3, 13.59], [-6.91, 2.3, 15.23], [-6.91, 6.91, 15.23], [-6.91, 4.61, 16.86], [-2.3, 4.61, 16.86], [0.0, 0.0, 18.5], [0.0, 4.61, 18.5], [-0.0, 6.91, 20.15], [0.0, 2.3, 20.15], [-6.91, 2.3, 21.78], [-6.91, 6.91, 21.78], [-6.91, 4.61, 23.41], [-2.3, 4.61, 23.41], [0.0, 0.0, 25.06], [0.0, 4.61, 25.06], [-9.2, 6.9, 26.69], [-0.05, 2.32, 26.68], [-6.97, 2.28, 28.32], [-6.86, 6.89, 28.32], [-6.58, 4.55, 29.94], [-2.65, 4.72, 29.99], [-0.01, 4.74, 30.13], [-4.61, 4.61, 6.86], [-4.61, 1.98, 6.97], [-4.61, 7.24, 6.98], [-2.3, 6.91, 8.67], [-2.31, 2.3, 8.67], [-2.29, 9.21, 10.3], [-6.93, 9.21, 10.3], [-4.61, 4.61, 11.95], [-4.61, 0.0, 11.95], [-4.61, 2.3, 13.59], [-4.61, 6.91, 13.59], [-2.3, 6.91, 15.23], [-2.3, 2.3, 15.23], [-2.3, 0.0, 16.86], [-6.91, 0.0, 16.86], [-4.61, 4.61, 18.5], [-4.61, 0.0, 18.5], [-4.61, 2.3, 20.15], [-4.61, 6.91, 20.15], [-2.3, 6.91, 21.78], [-2.3, 2.3, 21.78], [-2.3, 0.0, 23.41], [-6.91, 0.0, 23.41], [-4.61, 4.61, 25.06], [-4.61, 0.0, 25.06], [-4.63, 2.29, 26.69], [-4.56, 6.93, 26.68], [-2.27, 7.04, 28.38], [-2.34, 2.42, 28.38], [-1.96, 0.11, 30.0], [-7.25, 9.16, 29.94], [-4.6, 0.12, 30.13], [-5.23, 0.18, 50.74], [-8.6, 0.17, 50.74], [-2.31, 9.12, 50.61], [-6.91, 0.68, 49.79], [-0.77, 0.59, 49.66], [-3.84, 0.58, 49.65], [-2.31, 1.83, 49.04], [-8.56, 1.81, 48.82], [-5.27, 1.8, 48.82], [-3.9, 8.62, 48.2], [-0.71, 8.62, 48.2], [-6.91, 8.58, 48.17], [-2.31, 2.96, 47.34], [-5.4, 2.98, 47.32], [-8.44, 2.98, 47.32], [-6.91, 2.07, 46.45], [-0.69, 2.05, 46.4], [-3.92, 2.05, 46.4], [-5.3, 8.97, 45.87], [-8.53, 8.97, 45.87], [-2.3, 9.0, 45.82], [-6.91, 0.69, 44.94], [-0.76, 0.69, 44.94], [-3.85, 0.69, 44.94], [-2.31, 1.58, 44.05], [-8.53, 1.63, 43.99], [-5.3, 1.62, 43.99], [-3.92, 8.54, 43.51], [-0.69, 8.54, 43.5], [-6.92, 8.5, 43.45], [-2.3, 2.99, 42.56], [-5.37, 2.99, 42.57], [-8.46, 2.99, 42.56], [-6.9, 2.1, 41.67], [-0.69, 2.04, 41.61], [-3.92, 2.05, 41.61], [-5.3, 8.96, 41.13], [-8.53, 8.96, 41.13], [-2.3, 9.01, 41.07], [-6.91, 0.69, 40.18], [-0.76, 0.69, 40.18], [-3.85, 0.69, 40.19], [-2.31, 1.58, 39.29], [-8.53, 1.63, 39.23], [-5.3, 1.62, 39.23], [-3.92, 8.54, 38.75], [-0.69, 8.54, 38.74], [-6.92, 8.5, 38.69], [-2.3, 2.99, 37.8], [-5.37, 2.99, 37.81], [-8.46, 2.99, 37.8], [-6.91, 2.09, 36.92], [-0.69, 2.05, 36.86], [-3.92, 2.06, 36.87], [-5.29, 8.96, 36.33], [-8.54, 8.94, 36.32], [-2.31, 8.98, 36.28], [-6.91, 0.66, 35.42], [-0.79, 0.67, 35.42], [-3.83, 0.69, 35.43], [-2.3, 1.67, 34.56], [-8.51, 1.71, 34.56], [-5.32, 1.75, 34.56], [-3.95, 8.73, 33.91], [-0.68, 8.73, 33.87], [-6.9, 8.74, 33.74], [-2.3, 3.01, 32.92], [-5.37, 2.91, 33.1], [-8.43, 2.91, 33.14], [-6.91, 2.15, 32.22], [-0.57, 2.5, 31.97], [-4.02, 2.35, 32.01], [-5.23, 4.78, 50.74], [-8.6, 4.78, 50.74], [-2.31, 4.51, 50.61], [-6.91, 5.29, 49.79], [-0.77, 5.19, 49.66], [-3.84, 5.19, 49.65], [-2.31, 6.44, 49.04], [-8.56, 6.42, 48.82], [-5.27, 6.41, 48.82], [-3.9, 4.01, 48.2], [-0.71, 4.02, 48.2], [-6.91, 3.97, 48.17], [-2.31, 7.56, 47.34], [-5.4, 7.59, 47.32], [-8.44, 7.59, 47.32], [-6.91, 6.68, 46.45], [-0.69, 6.65, 46.4], [-3.92, 6.66, 46.4], [-5.3, 4.36, 45.87], [-8.53, 4.36, 45.87], [-2.3, 4.39, 45.82], [-6.91, 5.3, 44.94], [-0.76, 5.3, 44.94], [-3.85, 5.29, 44.94], [-2.31, 6.19, 44.05], [-8.53, 6.24, 43.99], [-5.3, 6.23, 43.99], [-3.92, 3.94, 43.51], [-0.69, 3.93, 43.5], [-6.92, 3.89, 43.45], [-2.3, 7.6, 42.56], [-5.37, 7.6, 42.57], [-8.46, 7.6, 42.56], [-6.9, 6.71, 41.67], [-0.69, 6.65, 41.61], [-3.92, 6.66, 41.61], [-5.3, 4.35, 41.13], [-8.53, 4.35, 41.13], [-2.3, 4.4, 41.07], [-6.91, 5.3, 40.18], [-0.76, 5.3, 40.18], [-3.85, 5.29, 40.19], [-2.31, 6.19, 39.29], [-8.53, 6.24, 39.23], [-5.3, 6.23, 39.23], [-3.92, 3.94, 38.75], [-0.69, 3.93, 38.74], [-6.92, 3.89, 38.69], [-2.3, 7.6, 37.8], [-5.37, 7.6, 37.81], [-8.46, 7.6, 37.8], [-6.91, 6.7, 36.92], [-0.69, 6.66, 36.87], [-3.92, 6.66, 36.86], [-5.29, 4.34, 36.32], [-8.54, 4.35, 36.33], [-2.31, 4.37, 36.28], [-6.92, 5.27, 35.42], [-0.79, 5.3, 35.42], [-3.82, 5.28, 35.43], [-2.31, 6.28, 34.56], [-8.51, 6.35, 34.56], [-5.32, 6.32, 34.56], [-3.94, 4.13, 33.87], [-0.66, 4.12, 33.91], [-6.93, 4.14, 33.74], [-2.31, 7.62, 32.92], [-5.39, 7.52, 33.13], [-8.46, 7.52, 33.11], [-6.92, 6.76, 32.22], [-0.59, 6.96, 32.01], [-4.04, 7.1, 31.97]], "relaxed_positions_A": [[-9.22, 0.0, 6.86], [-9.22, 6.58, 6.97], [-0.0, 2.63, 6.98], [-6.91, 2.3, 8.67], [-6.92, 6.9, 8.67], [-6.9, 4.6, 10.3], [-2.32, 4.6, 10.3], [0.0, 0.0, 11.95], [0.0, 4.61, 11.95], [0.0, 6.91, 13.59], [0.0, 2.3, 13.59], [-6.91, 2.3, 15.23], [-6.91, 6.91, 15.23], [-6.91, 4.61, 16.86], [-2.3, 4.61, 16.86], [0.0, 0.0, 18.5], [0.0, 4.61, 18.5], [0.0, 6.91, 20.15], [0.0, 2.3, 20.15], [-6.91, 2.3, 21.78], [-6.91, 6.91, 21.78], [-6.91, 4.61, 23.41], [-2.3, 4.61, 23.41], [0.0, 0.0, 25.06], [0.0, 4.61, 25.06], [-9.21, 6.89, 26.7], [-0.03, 2.32, 26.69], [-6.95, 2.32, 28.32], [-6.88, 6.93, 28.32], [-6.51, 4.58, 29.97], [-2.61, 4.71, 30.01], [0.04, 4.74, 30.19], [-4.61, 4.61, 6.86], [-4.61, 1.98, 6.97], [-4.61, 7.24, 6.98], [-2.3, 6.91, 8.67], [-2.31, 2.3, 8.67], [-2.29, 9.21, 10.3], [-6.93, 9.21, 10.3], [-4.61, 4.61, 11.95], [-4.61, 0.0, 11.95], [-4.61, 2.3, 13.59], [-4.61, 6.91, 13.59], [-2.3, 6.91, 15.23], [-2.3, 2.3, 15.23], [-2.3, 0.0, 16.86], [-6.91, 0.0, 16.86], [-4.61, 4.61, 18.5], [-4.61, 0.0, 18.5], [-4.61, 2.3, 20.15], [-4.61, 6.91, 20.15], [-2.3, 6.91, 21.78], [-2.3, 2.3, 21.78], [-2.3, 0.0, 23.41], [-6.91, 0.0, 23.41], [-4.61, 4.61, 25.06], [-4.61, 0.0, 25.06], [-4.61, 2.28, 26.7], [-4.58, 6.93, 26.69], [-2.3, 7.03, 28.37], [-2.31, 2.42, 28.37], [-2.0, 0.1, 30.01], [-7.32, 9.19, 29.97], [-4.66, 0.13, 30.19], [-5.23, 0.2, 50.73], [-8.6, 0.19, 50.73], [-2.31, 9.14, 50.6], [-6.91, 0.7, 49.78], [-0.77, 0.6, 49.64], [-3.84, 0.6, 49.64], [-2.31, 1.85, 49.03], [-8.56, 1.83, 48.81], [-5.27, 1.82, 48.81], [-3.9, 8.64, 48.19], [-0.71, 8.64, 48.19], [-6.91, 8.6, 48.16], [-2.31, 2.98, 47.33], [-5.4, 3.0, 47.3], [-8.44, 3.0, 47.3], [-6.91, 2.09, 46.44], [-0.69, 2.07, 46.38], [-3.92, 2.07, 46.39], [-5.29, 8.99, 45.86], [-8.53, 8.99, 45.86], [-2.3, 9.02, 45.8], [-6.91, 0.71, 44.93], [-0.76, 0.71, 44.92], [-3.85, 0.71, 44.93], [-2.31, 1.6, 44.04], [-8.53, 1.65, 43.98], [-5.3, 1.64, 43.98], [-3.92, 8.56, 43.49], [-0.69, 8.56, 43.49], [-6.92, 8.52, 43.44], [-2.3, 3.01, 42.55], [-5.37, 3.01, 42.55], [-8.45, 3.01, 42.54], [-6.9, 2.12, 41.65], [-0.69, 2.06, 41.6], [-3.92, 2.07, 41.6], [-5.3, 8.98, 41.12], [-8.53, 8.98, 41.11], [-2.3, 9.03, 41.06], [-6.91, 0.71, 40.17], [-0.76, 0.71, 40.16], [-3.85, 0.71, 40.17], [-2.31, 1.6, 39.28], [-8.53, 1.65, 39.22], [-5.3, 1.64, 39.22], [-3.92, 8.56, 38.74], [-0.69, 8.56, 38.73], [-6.92, 8.52, 38.68], [-2.3, 3.01, 37.79], [-5.37, 3.01, 37.79], [-8.45, 3.01, 37.78], [-6.91, 2.1, 36.92], [-0.69, 2.06, 36.86], [-3.92, 2.07, 36.87], [-5.29, 8.98, 36.33], [-8.54, 8.96, 36.32], [-2.31, 9.0, 36.27], [-6.91, 0.68, 35.4], [-0.79, 0.69, 35.4], [-3.83, 0.71, 35.4], [-2.3, 1.69, 34.55], [-8.51, 1.74, 34.56], [-5.31, 1.77, 34.55], [-3.95, 8.74, 33.91], [-0.67, 8.75, 33.86], [-6.9, 8.75, 33.73], [-2.3, 3.02, 32.89], [-5.37, 2.92, 33.07], [-8.43, 2.92, 33.12], [-6.91, 2.13, 32.23], [-0.57, 2.49, 31.97], [-4.01, 2.32, 32.02], [-5.23, 4.8, 50.73], [-8.6, 4.8, 50.73], [-2.31, 4.53, 50.6], [-6.91, 5.3, 49.78], [-0.77, 5.21, 49.64], [-3.84, 5.21, 49.64], [-2.31, 6.46, 49.03], [-8.56, 6.44, 48.81], [-5.27, 6.43, 48.81], [-3.9, 4.03, 48.19], [-0.71, 4.04, 48.19], [-6.91, 3.99, 48.16], [-2.31, 7.58, 47.33], [-5.4, 7.61, 47.3], [-8.44, 7.61, 47.3], [-6.91, 6.7, 46.44], [-0.69, 6.67, 46.38], [-3.92, 6.67, 46.39], [-5.29, 4.38, 45.86], [-8.53, 4.38, 45.86], [-2.3, 4.41, 45.8], [-6.91, 5.32, 44.93], [-0.76, 5.31, 44.92], [-3.85, 5.31, 44.93], [-2.31, 6.21, 44.04], [-8.53, 6.26, 43.98], [-5.3, 6.25, 43.98], [-3.92, 3.96, 43.49], [-0.69, 3.95, 43.49], [-6.92, 3.91, 43.44], [-2.3, 7.62, 42.55], [-5.37, 7.62, 42.55], [-8.45, 7.62, 42.54], [-6.9, 6.72, 41.65], [-0.69, 6.67, 41.6], [-3.92, 6.68, 41.6], [-5.3, 4.37, 41.12], [-8.53, 4.37, 41.11], [-2.3, 4.42, 41.06], [-6.91, 5.32, 40.17], [-0.76, 5.31, 40.16], [-3.85, 5.31, 40.17], [-2.31, 6.21, 39.28], [-8.53, 6.26, 39.22], [-5.3, 6.25, 39.22], [-3.92, 3.96, 38.74], [-0.69, 3.95, 38.73], [-6.92, 3.91, 38.68], [-2.3, 7.62, 37.79], [-5.37, 7.62, 37.79], [-8.45, 7.62, 37.78], [-6.91, 6.71, 36.92], [-0.7, 6.67, 36.87], [-3.92, 6.67, 36.86], [-5.29, 4.35, 36.32], [-8.54, 4.37, 36.33], [-2.3, 4.4, 36.27], [-6.92, 5.29, 35.4], [-0.78, 5.32, 35.4], [-3.82, 5.3, 35.41], [-2.31, 6.3, 34.55], [-8.51, 6.38, 34.55], [-5.31, 6.34, 34.56], [-3.94, 4.14, 33.86], [-0.66, 4.13, 33.9], [-6.93, 4.14, 33.73], [-2.31, 7.62, 32.89], [-5.4, 7.52, 33.12], [-8.46, 7.53, 33.07], [-6.92, 6.73, 32.23], [-0.6, 6.93, 32.02], [-4.04, 7.1, 31.97]], "largest_force_eV_per_A": 0.052}, "notes_on_the_results": {"warnings": ["HgCdTe₂'s bare levels, and so the dipole, are those of its partly filled plane, and may be far from a real surface's. So may the line-up, where the crystals hardly bond.", "The joined cell has rearranged, moving an atom of Hg in HgCdTe₂ by 1.4 Å, and another search could end elsewhere.", "Alone, the slab of HgCdTe₂ has rearranged, moving an atom of Hg by 1.5 Å, much as in the joined cell. Its bare levels are that slab's, and the work is measured against it."]}, "run_times": ["structure search with the learned potential PET-MAD and D3 (208 atoms): 605 s on 16 vCPUs (AMD EPYC).", "r²SCAN+rVV10 potentials and edges of a bulk crystal in our DFT code, 2 runs (4 to 18 atoms): 4 to 7 s each on 16 vCPUs (AMD EPYC).", "HSE06 band edges of a bulk crystal in our DFT code, 2 runs (4 to 18 atoms): 8 to 15 s each on 16 vCPUs (AMD EPYC, Intel Xeon).", "r²SCAN+rVV10 relaxation of a slab in our DFT code, 3 runs (64 to 208 atoms): 80 to 1,306 s each on 16 vCPUs (AMD EPYC, Intel Xeon).", "r²SCAN+rVV10 single point of a slab in our DFT code, 3 runs (64 to 208 atoms): 38 to 246 s each on 16 vCPUs (AMD EPYC)."]}